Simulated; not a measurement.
{"series": "Interstitials diffusing along the Σ5 (001) twist boundary of TiN (rock salt)", "what_changes": "the moving element", "about": "These values are gathered from the members' own records, and the series may have further members that aren't given here. A pair of members is compared in the methods that have both. The methods disagree on it if two put it in opposite orders, each by more than any stated margin, and it's otherwise too close to tell if one is within that margin. Signs are counted likewise. A percentage is null where the mean size is within the margin. Agreement between methods doesn't show that they're right.", "quantities": [{"quantity": "migration barrier in the easiest direction, in eV", "methods_and_checks": ["r²SCAN forms and saddles in the DFT code, from a learned potential's search, with the other methods as single points on those structures, scaled to their own lattices. They're at 0 K, with one defect in a small periodic cell. Each migration barrier counts from the lowest state in its own cell, so a boundary that binds the mover can have a higher one than the crystal and still carry more. A migration barrier leaves out the cost of forming the defect. No antisites were sought. Too few measurements could be compared to pass or fail our migration barriers in conducting compounds. The mean error of r²SCAN was 1.56 eV for 3 loosely measured activation energies of guests in films of TiN (205% of their size, with all of ours too high). Such measurements disagree widely, and a film may have open gaps between its grains."], "members": [{"member": "the N interstitial", "r²SCAN": 1.78, "RPBE": 1.69}, {"member": "O as an interstitial, or on a site beside an interstitial N atom", "r²SCAN": 3.32, "RPBE": 2.9}, {"member": "the Ti interstitial", "r²SCAN": 2.28, "RPBE": 2.24}, {"member": "Cu as an interstitial", "r²SCAN": 5.27, "RPBE": 4.76}], "agreement": {"margin": 0.05, "all methods": {"on_each_member's_sign": {"agree": 4, "disagree": 0}, "on_each_pair's_order": {"agree": 6, "disagree": 0}}, "RPBE against r²SCAN": {"on_each_member's_sign": {"agree": 4, "disagree": 0}, "on_each_pair's_order": {"agree": 6, "disagree": 0}, "mean_difference": -0.265, "mean_absolute_difference_as_percent_of_the_mean_size": 8.4, "mean_absolute_difference_in_changes_between_members_as_percent_of_their_mean_size": 15.1}}}, {"quantity": "segregation energy of the lowest state, in eV (negative where it's bound)", "methods_and_checks": [{"for": ["the N interstitial", "O as an interstitial, or on a site beside an interstitial N atom"], "about": "r²SCAN forms and saddles in the DFT code, from a learned potential's search, with the other methods as single points on those structures, scaled to their own lattices. They're at 0 K, with one defect in a small periodic cell. Each migration barrier counts from the lowest state in its own cell, so a boundary that binds the mover can have a higher one than the crystal and still carry more. A migration barrier leaves out the cost of forming the defect. No antisites were sought. Too few measurements could be compared to pass or fail our migration barriers in conducting compounds. The mean error of r²SCAN was 1.56 eV for 3 loosely measured activation energies of guests in films of TiN (205% of their size, with all of ours too high). Such measurements disagree widely, and a film may have open gaps between its grains."}, {"for": ["the Ti interstitial", "Cu as an interstitial"], "about": "r²SCAN forms and saddles in the DFT code, from a learned potential's search, with the other methods as single points on those structures, scaled to their own lattices. They're at 0 K, with one defect in a small periodic cell. Each migration barrier counts from the lowest state in its own cell, so a boundary that binds the mover can have a higher one than the crystal and still carry more. A migration barrier leaves out the cost of forming the defect. No antisites were sought. Too few measurements could be compared to pass or fail our migration barriers in conducting compounds. The mean error of r²SCAN was 1.56 eV for 3 loosely measured activation energies of guests in films of TiN (205% of their size, with all of ours too high). Such measurements disagree widely, and a film may have open gaps between its grains. The perfect crystal's energy, from which a segregation energy counts, is corrected to a cell of 432 sites, by r²SCAN's change there, in every method. "}], "members": [{"member": "the N interstitial", "r²SCAN": -5.72, "RPBE": -5.13}, {"member": "O as an interstitial, or on a site beside an interstitial N atom", "r²SCAN": -6.13, "RPBE": -5.58}, {"member": "the Ti interstitial", "r²SCAN": -9.08, "RPBE": -8.5}, {"member": "Cu as an interstitial", "r²SCAN": -7.27, "RPBE": -6.81}], "agreement": {"margin": 0.05, "all methods": {"on_each_member's_sign": {"agree": 4, "disagree": 0}, "on_each_pair's_order": {"agree": 6, "disagree": 0}}, "RPBE against r²SCAN": {"on_each_member's_sign": {"agree": 4, "disagree": 0}, "on_each_pair's_order": {"agree": 6, "disagree": 0}, "mean_difference": 0.545, "mean_absolute_difference_as_percent_of_the_mean_size": 7.7, "mean_absolute_difference_in_changes_between_members_as_percent_of_their_mean_size": 3.7}}}, {"quantity": "migration barrier in the easiest direction less the perfect crystal's, in eV"}, {"quantity": "activation energy of that mover's dilute flux in the easiest direction less the perfect crystal's, in eV (with the segregation energy counted)", "methods_and_checks": [{"for": ["the N interstitial", "O as an interstitial, or on a site beside an interstitial N atom"], "about": "r²SCAN forms and saddles in the DFT code, from a learned potential's search, with the other methods as single points on those structures, scaled to their own lattices. They're at 0 K, with one defect in a small periodic cell. Each migration barrier counts from the lowest state in its own cell, so a boundary that binds the mover can have a higher one than the crystal and still carry more. A migration barrier leaves out the cost of forming the defect. No antisites were sought. Too few measurements could be compared to pass or fail our migration barriers in conducting compounds. The mean error of r²SCAN was 1.56 eV for 3 loosely measured activation energies of guests in films of TiN (205% of their size, with all of ours too high). Such measurements disagree widely, and a film may have open gaps between its grains."}, {"for": ["the Ti interstitial", "Cu as an interstitial"], "about": "r²SCAN forms and saddles in the DFT code, from a learned potential's search, with the other methods as single points on those structures, scaled to their own lattices. They're at 0 K, with one defect in a small periodic cell. Each migration barrier counts from the lowest state in its own cell, so a boundary that binds the mover can have a higher one than the crystal and still carry more. A migration barrier leaves out the cost of forming the defect. No antisites were sought. Too few measurements could be compared to pass or fail our migration barriers in conducting compounds. The mean error of r²SCAN was 1.56 eV for 3 loosely measured activation energies of guests in films of TiN (205% of their size, with all of ours too high). Such measurements disagree widely, and a film may have open gaps between its grains. The perfect crystal's energy, from which a segregation energy counts, is corrected to a cell of 432 sites, by r²SCAN's change there, in every method. "}], "members": [{"member": "the N interstitial", "r²SCAN": -5.17, "RPBE": -4.62}, {"member": "O as an interstitial, or on a site beside an interstitial N atom", "r²SCAN": -4.11, "RPBE": -3.78}, {"member": "the Ti interstitial", "r²SCAN": -6.96, "RPBE": -6.42}, {"member": "Cu as an interstitial", "r²SCAN": -3.21, "RPBE": -3.12}], "agreement": {"margin": 0.05, "all methods": {"on_each_member's_sign": {"agree": 4, "disagree": 0}, "on_each_pair's_order": {"agree": 6, "disagree": 0}}, "RPBE against r²SCAN": {"on_each_member's_sign": {"agree": 4, "disagree": 0}, "on_each_pair's_order": {"agree": 6, "disagree": 0}, "mean_difference": 0.378, "mean_absolute_difference_as_percent_of_the_mean_size": 7.8, "mean_absolute_difference_in_changes_between_members_as_percent_of_their_mean_size": 12.9}}}]}